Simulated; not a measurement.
{"property": "local vibrational modes of a defect", "host": "Hf₀.₅Zr₀.₅O₂ in hafnia's polar orthorhombic form, with Hf and Zr in alternate (001) planes", "formula": "HfZrO4", "defect": "C on a site of O paired with Sr on a site of Hf", "symbol": "C_O–Sr_Hf", "charge": "-1", "space_group_of_the_host": "Pc", "series": ["Local modes of C on a site of O paired with another defect, in Hf₀.₅Zr₀.₅O₂ in hafnia's polar orthorhombic form, with Hf and Zr in alternate (001) planes", "Local modes of C_O–Sr_Hf in Hf₀.₅Zr₀.₅O₂ in hafnia's polar orthorhombic form, with Hf and Zr in alternate (001) planes, by charge", "Local modes of C_O–Sr_Hf(-1) across hosts"], "method": "Every value is calculated by DFT, and not measured, in the plane-wave PAW program VASP 6.6.1, and is in the meta-GGA r²SCAN unless it's under another method's name. The cell has 96 sites, on the lattice of r²SCAN in our DFT code, with one mean-value k-point, a cutoff of 500 eV and the PAW files C_GW_new, Hf_sv_GW, O_GW_new, Sr_sv_GW and Zr_sv_GW. Its charge has a uniform background, and its forces no correction for that. Each run began with a rough one in PBEsol, from neutral atoms, whose mismatch in charge can set off a BRMIX warning there. The form and spin that it starts from were the lowest at this charge in HSE06, in a search of many sites, shapes and spins in our DFT code, on an earlier build, in which this charge is stable for some Fermi levels. That leaves out states whose carrier spreads into the host's bands. Such a search misses a lower form in about 4% of cases. r²SCAN relaxed that start, and moved the light atom (C#1) by ±0.02 Å along three axes. The other force constants began as the perfect supercell's in r²SCAN, with guessed springs for new bonds. Those that a local mode needs were then calculated, by further moves along it, until at least 95% of it lay along calculated moves. That analysis is by our own code. To compare methods, the screened hybrid HSE06 and the GGAs PBEsol and RPBE were each set to relax the defect in that cell, and to move it there along the highest of those modes, up to three (only the highest of a degenerate set), allowing for a small change in their shape. All keep that one lattice. Each method's own would change its values. There is no dispersion term, spin–orbit coupling, temperature or zero-point expansion of the lattice.", "lab_check": "For modes of heavier atoms, r²SCAN passed a check against 45 measured lines in semiconductors, with none in an oxide. It found no mode for one. Its harmonic values of the rest were 2.0% off on average and 9% at worst, and its changes between defects in one host were 8% off, with the right sign in 269 of the 270 that were over 3%. HSE06 was about 2% off, and PBEsol and RPBE 3 to 4% too low. Over both H and heavier atoms, 45 isotope shifts were 4.6% off. Most of the measured lines were read in abstracts, reviews and tables, and no mode in a gap of the host's bands was among them.", "known_error": "In 95 defects in oxides, nitrides and other crystals with wide gaps, a cell of about twice this size changed local modes by 0.5% on average and 2.6% at most, but for one that relaxed otherwise. A 2×2×2 k-mesh changed those of about 120 defects by 0.2% on average and 3% at most. Harder PAW files at 950 eV changed 115 defects' modes by 0.5% on average and 7% at most. Moving every atom changed three defects' by at most 0.2%. A mode near a band's edge can count as local in one cell and not in another, and one can be missed if it's weakly localised, above all in a gap, or if it lies mostly on a displaced neighbour. Under 1,000 cm⁻¹ HSE06's values, which come from its forces, are now and then rough. ", "definitions": "A local mode here lies outside the perfect crystal's phonon bands (over 1% above their top, or in a gap and 2.5% clear of them), and has at least 30% of its kinetic energy on the light atoms and their neighbours. The defect's other atoms may have modes of their own, which are given apart, and only where they were calculated and lie over 2% above the bands. The point group is that of the atoms within about 3 Å of the defect, to 0.05 Å. Modes that it makes degenerate are given as one, at their mean, since the cell's shape and its k-points can split them, and can lower the point group too. Wavenumbers are harmonic unless they're called anharmonic, and are for each element's commonest isotope. Whether a mode shows in infrared absorption or Raman scattering isn't calculated. A light atom's force constants and own wavenumbers are with every other atom held, along its three principal axes, and aren't lines of a spectrum. Its quartiles are those of the wavenumbers among which its kinetic energy along that axis is shared once all atoms move. Inside the host's bands these are rough, since they rest mostly on the perfect crystal's force constants, and are no sharp lines. A small v is a vacancy.", "notes": ["In the search this charge was stable over less than 0.15 eV of Fermi levels in HSE06, so it may not occur in equilibrium.", "HSE06 has no values, as by our test it relaxed to another structure, or put the unpaired electrons elsewhere.", "PBEsol has no values, as by our test it relaxed to another structure, or put the unpaired electrons elsewhere."], "structure_in_r²SCAN": {"shape": "One Sr lies on a 7-fold site of Hf, with 6 O at 2.35 to 2.52 Å and 1 C at 2.54 Å. One C lies 0.82 Å from a 3-fold site of O, with 1 O at 1.47 Å, 2 Hf at 2.15 to 2.82 Å, 1 Zr at 2.17 Å and 1 Sr at 2.54 Å. Those two atoms are 2.54 Å apart. Of the host's other atoms, these have drawn together: Hf–O from 3.28 to 2.75 Å.", "point_group": "C1", "atoms_Å": {"C#1": "0.000 0.000 0.000", "O#2": "-0.528 1.288 -0.462", "Hf#3": "-1.918 0.105 0.966", "Zr#4": "0.770 0.211 -2.016", "Sr#5": "0.857 -2.284 0.695", "Hf#6": "1.009 2.521 0.760"}, "largest_force_left_eV/Å": 0.005}, "electrons_in_r²SCAN": {"net_spin_μB": 1, "moments_in_the_atoms'_spheres_μB": {"C#1": 0.42, "O#2": 0.06}, "least_gap_within_one_spin_at_the_k_point_eV": 2.09, "energies_of_other_net_spins_above_it_unrelaxed_eV": {"3 μB": 3.38}}, "top_of_the_host's_phonon_bands_in_r²SCAN": "784 cm⁻¹, from the force constants of a perfect cell of 144 sites. Those lack the long-range field of the longest longitudinal optical waves, which may lie higher, or in a gap. Without that field a gap among the optical bands can also close, and a mode in it then isn't listed.", "local_modes": [{"r²SCAN_wavenumber_cm⁻¹": 877, "degeneracy": 1, "lies": "12% above the host's phonon bands", "motion": "It mainly stretches O#2–C#1.", "shares_of_its_kinetic_energy": {"C#1": 0.58, "O#2": 0.4}, "moves_for_a_longest_of_1": {"C#1": "0.28 -0.86 0.43", "O#2": "-0.28 0.61 -0.25"}, "changes_of_bonds_with_those_moves": {"C#1–O#2": 1.71, "C#1–Hf#3": 0.1, "C#1–Zr#4": 0.4, "C#1–Sr#5": -1.01, "C#1–Hf#6": 0.55}, "isotopes_in_r²SCAN": [{"change": "¹³C in place of ¹²C at C#1", "wavenumber_cm⁻¹": 858, "shift_cm⁻¹": -19.5}, {"change": "¹⁸O in place of ¹⁶O at O#2", "wavenumber_cm⁻¹": 858, "shift_cm⁻¹": -19.2}], "by_method_cm⁻¹": {"r²SCAN": 877, "RPBE": 861}, "methods'_range_as_%_of_their_mean": 1.9}, {"r²SCAN_wavenumber_cm⁻¹": 796, "degeneracy": 1, "lies": "2% above the host's phonon bands, but so near them that the longest longitudinal optical waves, which the cell lacks, may reach it", "motion": "C#1 moves to and fro between Hf#3 and Zr#4, lengthening one distance as it shortens the other: an asymmetric stretch.", "shares_of_its_kinetic_energy": {"C#1": 0.66, "Zr#4": 0.02}, "moves_for_a_longest_of_1": {"C#1": "0.71 -0.04 -0.70", "O#2": "-0.01 0.07 -0.06", "Zr#4": "-0.01 -0.01 0.07"}, "changes_of_bonds_with_those_moves": {"C#1–O#2": 0.15, "C#1–Hf#3": 0.98, "C#1–Zr#4": -0.97}, "isotopes_in_r²SCAN": [{"change": "¹³C in place of ¹²C at C#1", "no_value": "It then mixes with other modes, or no longer counts as local."}], "by_method_cm⁻¹": {"r²SCAN": 796, "RPBE": 776}, "methods'_range_as_%_of_their_mean": 2.6}], "light_atoms_in_r²SCAN": [{"atom": "C#1", "neighbours_Å": {"O#2": 1.466, "Hf#3": 2.15, "Zr#4": 2.168, "Sr#5": 2.537, "Hf#6": 2.82}, "principal_axes": [{"axis": "0.58 0.22 -0.78", "force_constant_eV/Å²": 25.2, "own_wavenumber_cm⁻¹": 755, "quartiles_cm⁻¹": [770, 800, 800]}, {"axis": "0.53 -0.83 0.16", "force_constant_eV/Å²": 21.6, "own_wavenumber_cm⁻¹": 699, "quartiles_cm⁻¹": [350, 880, 880]}, {"axis": "0.62 0.51 0.60", "force_constant_eV/Å²": 7.04, "own_wavenumber_cm⁻¹": 400, "quartiles_cm⁻¹": [300, 400, 470]}]}], "bonds_by_method_Å": {"C#1–O#2": {"r²SCAN": 1.466, "RPBE": 1.474}}, "host_crystal": {"primitive_cell_Å": ["0.0000 5.0511 0.0000", "-0.0077 0.0000 5.0781", "5.2654 0.0000 -0.0080"], "supercell_matrices": {"96 sites": [[0, 0, 2], [1, 2, 0], [-2, 0, 1]]}}, "run_times": ["r²SCAN relaxation, force constants and local modes, in VASP, in the small cell (96 atoms): 11,113 s on 16 vCPUs (AMD EPYC).", "HSE06 relaxation and displacements, in VASP, in the small cell (96 atoms): 37,368 s on 32 vCPUs (AMD EPYC).", "PBEsol relaxation and displacements, in VASP, in the small cell (96 atoms): 5,022 s on 16 vCPUs (Intel Xeon).", "RPBE relaxation and displacements, in VASP, in the small cell (96 atoms): 3,354 s on 16 vCPUs (AMD EPYC).", "r²SCAN single point at another spin, in VASP, in the small cell (96 atoms): 498 s on 16 vCPUs (AMD EPYC)."]}